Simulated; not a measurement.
{"formula": "Pt2AsTe", "space_group": "P-6m2", "property": "Bader charges", "method": {"name": "r²SCAN, with Bader's analysis of the density", "program": "our DFT code", "known_error": "In our tests on over 100 crystals, our DFT code's and VASP's mean charges of an element differed by 0.01 e in the median, and by about 0.3 e at most, in perchlorates, where our DFT code's match a calculation with all the electrons."}, "notes": ["A Bader charge is not an oxidation state: in a salt it's usually smaller, and in an alloy it also counts how the atoms share the space.", "Our own script averages the atoms' charges, and gives any maximum of the density on a bond between two like atoms of a non-metal or metalloid to those atoms.", "Electrons between the atoms, as in an electride, count as an atom's unless the density has a maximum there.", "The values leave out spin–orbit coupling."], "values": {"mean_charges_e": {"Pt": -0.35, "As": 0.26, "Te": 0.43}, "mean_basin_volumes_Å3": {"Pt": 19.7, "As": 18.2, "Te": 22.0}}, "structure": {"cell": {"a": 4.063, "c": 5.574}, "sites": [["Pt", "2g", 0, 0, 0.2401], ["As", "1c", "1/3", "2/3", 0], ["Te", "1f", "2/3", "1/3", 0.5]], "relaxed_in": "r²SCAN", "starting_structure": "a guess, made by putting other elements into a known structure and scaling its cell"}, "ground_state": {"method": "r²SCAN", "program": "our DFT code", "energy_above_hull_meV_per_atom": 232, "magnetic_order": "none"}, "run_times": {"this_property": ["Our DFT code, r²SCAN single point with Bader charges (4 atoms, 3,072 k-points): 26 s on 4 vCPUs (AMD EPYC)."]}}